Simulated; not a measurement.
{"material": "P6₃/mmc Ru₂B₃(10-11) on I-42m Cu₂HgSiTe₄(001)", "family": "metals on semiconductors and insulators", "design": {"substrate": "Cu2HgSiTe4", "film": "Ru2B3", "fit": 1}, "method": "One abrupt interface between two stoichiometric slabs in vacuum, at 0 K, with the film strained to the substrate. Indices are on the axes of each space group's standard setting. Each crystal was relaxed beforehand in r²SCAN+rVV10 in VASP. The learned potential PET-MAD ranked its faces and endings, and with D3 chose the arrangement, and but for magnetic metals and some other magnets set the film's thinning and inner displacements and each slab's far face, which DFT holds as they are. r²SCAN+rVV10 in our DFT code (PAW, 480 eV, dipole correction) relaxed up to 6 Å on each side of the interface, and the same atoms of each slab alone, for up to three pairs of endings. The values are those of the pair with the highest work of separation less the cost of its two cuts, which is the potential's less what the bare slabs gain in DFT. Band edges are those of the unstrained bulk crystals in HSE06, plus any spin–orbit shift from r²SCAN in VASP, lined up by the atoms' potentials in each slab's middle, and followed to the interface along any field there.", "check_against_measurements": {"summary": "The barriers were compared with published measurements on 249 pairs, whatever face was measured and with a pair's two barriers related by its measured gap, and were 0.45 eV off for electrons and 0.53 for holes (root mean square), with the largest misses on wide gaps. Their differences between two substrates under one metal beat predicting none, though for electrons only narrowly without the gaps of over 5 eV, but those between two metals on one substrate didn't: they were 0.44 eV off against 0.38, though 70% of those measured at 0.2 eV or more had the right sign. The works were compared with those of 62 pairs, mostly from liquid drops on ceramics or glass and then raised by 28% (the median by which the solid metals' calculated surface energies exceed their liquids' measured surface tensions), and were 0.76 J/m² too high on average, most of all on nitrides, SiC and diamond, and their differences were worse than predicting none (1.04 against 0.54 J/m²). The dipole is unchecked. Where two metals' barriers were calculated to differ by 0.65 eV or more, the measured difference was typically a third of that, so a ranking of metals is the calculation's, and may not hold in real contacts. The 25 electron barriers that were calculated at 0.6 eV or less, with 1.5 eV or more for holes, were 0.5 eV too low on average. About a fifth of the library was added after this comparison: most of its magnets, ordered alloys and semimetals, every crystal of over 24 atoms, and those with Pr, Nd or a noble gas. Eleven electron barriers with those metals, seven of them Cr's, were then 0.77 eV off, or 0.43 without Cr on BN, which was 2.2 eV too low. Three more were stopped unfinished.", "properties": {"electron barrier": {"bar": "missed, with an error in a change of substrate of 0.63 eV, against a bar of 0.40 and 1.31 for predicting no change", "least_change_taken_as_resolved": "0.65 eV"}, "hole barrier": {"bar": "missed, with an error in a change of substrate of 0.80 eV, against a bar of 0.40 and 1.71 for predicting no change", "least_change_taken_as_resolved": "0.8 eV"}}, "failed": {"a barrier's change between two metals on one substrate": "an error of 0.44 eV, against a bar of 0.40 and 0.38 for predicting no change", "work of separation": "an error in a change of 1.04 J/m², against a bar of 0.45 and 0.54 for predicting no change"}}, "warnings": ["Spin–orbit coupling may close or invert Cu₂HgSiTe₄'s gap, which these edges don't allow for, so they may be out by a few tenths of an eV.", "Nothing tests how far the two crystals would react in time, or whether this interface could be grown. Other faces, endings or oxygen contents can give very different values."], "caution": "Some of these results are doubtful; see the notes after them.", "substrate": {"formula": "Cu2HgSiTe4", "space_group": "I-42m", "lattice_lengths_A": [6.121, 6.121, 11.793], "face": "(001)", "cells_in_the_ending": 1, "outer_planes_before_relaxing": "Cu, Te₂ at 1.4 Å, HgSi at 2.9 Å (the cut goes through a plane of Cu₂, and leaves it partly filled, with Cu)", "on_the_relaxed_bare_face": "each element's outermost atom lies at a depth of 0.0 Å for Te, 0.0 Å for Cu, 1.5 Å for Hg and 1.7 Å for Si", "hse06_gap_eV": 0.69, "r2scan_rvv10_gap_without_spin_orbit_coupling_eV": 0.3, "spin_orbit_coupling_included": true, "bare_ionisation_energy_eV": 4.94, "bare_electron_affinity_eV": 4.24}, "film": {"formula": "Ru2B3", "space_group": "P6_3/mmc", "lattice_lengths_A": [2.907, 2.907, 12.76], "face": "(10-11)", "cells_in_the_ending": 1, "outer_planes_before_relaxing": "Ru, RuB at 0.5 Å, B₂ at 1.0 Å, B₂ at 1.6 Å (the cut goes through a plane of Ru₂, and leaves it partly filled, with Ru)", "on_the_relaxed_bare_face": "each element's outermost atom lies at a depth of 0.0 Å for Ru and 0.5 Å for B", "note": "The lattice lengths are the unstrained crystal's, and the bare levels the strained film's.", "bare_work_function_eV": 4.92}, "fit": "3 cells of Ru₂B₃(10-11) on 3 of Cu₂HgSiTe₄(001), with [1-210] along [110], in 112.4 Å² and 246 atoms; the film is strained by −0.2% and −0.7% in the plane and +0.4% along its normal", "values": {"electron_barrier_eV": 0.34, "hole_barrier_eV": 0.36, "work_of_separation_J_per_m2": 1.7, "shortest_distance_across_A": 2.02, "interface_dipole_eV": 0.35}, "standard_errors": {}, "definitions": {"electron_barrier_eV": "The substrate's conduction edge less the Fermi level.", "hole_barrier_eV": "The Fermi level less the substrate's valence edge.", "work_of_separation_J_per_m2": "The energy to part the interface into two relaxed slabs, with the film still strained.", "shortest_distance_across_A": "The shortest distance between an atom of the substrate and one of the film.", "interface_dipole_eV": "How far joining raises the film's levels against the substrate's, from where a common vacuum level puts them."}, "search": ["the learned potential PET-MAD, with D3's dispersion, relaxed 32 placings of 2 pairs of endings, and has a work of separation of 1.75 J/m² for this one", "Cu₂HgSiTe₄ ends, before relaxing and in one cell of its face, in Cu, Te₂ at 1.4 Å, HgSi at 2.9 Å (the cut goes through a plane of Cu₂, and leaves it partly filled, with Cu)", "Ru₂B₃ ends, before relaxing and in one cell of its face, in Ru, RuB at 0.5 Å, B₂ at 1.0 Å, B₂ at 1.6 Å (the cut goes through a plane of Ru₂, and leaves it partly filled, with Ru)"], "other_endings": ["in the same DFT with Ru₂B₃ ending in B₂, RuB at 0.5 Å, Ru₂ at 1.0 Å, RuB at 1.5 Å, which ranks 0.28 J/m² behind: electron barrier 0.26 eV, hole barrier 0.43 eV, dipole +0.84 eV and work of separation 1.28 J/m², with a bare work function of 5.34 eV for Ru₂B₃ and B–Cu nearest across (its joined cell's furthest atom, of Cu, moved 1.88 Å; less sure, for a rearranged joined cell and a rearranged bare slab)"], "bonding": "shortest distance across 2.02 Å (B–Cu, the film's atom first); contacts within 1.17 times their covalent radii and 0.7 Å of both atoms' shortest: B–Cu 6.2 per nm² at 2.02–2.51 Å, Ru–Si 0.9 per nm² at 2.47 Å, B–Te 0.9 per nm² at 2.57 Å, Ru–Te 6.2 per nm² at 2.58–2.88 Å, Ru–Cu 6.2 per nm² at 2.62–2.77 Å, Ru–Hg 0.9 per nm² at 2.71 Å", "structure": {"cell_A": [[6.121, 6.121, 0.0], [-12.243, 6.121, 0.0], [0.0, 0.0, 48.0]], "symbols": "Cu Te Te Hg Si Te Te Cu Cu Te Te Hg Si Te Te Cu Cu Te Te Hg Si Te Te Cu Cu Te Te Hg Si Te Te Cu Cu Te Te Hg Si Te Te Cu Cu Te Te Hg Si Te Te Cu Cu Te Te Hg Si Te Te Cu Cu Te Te Hg Si Te Te Cu Cu Te Te Hg Si Te Te Cu Cu Te Te Hg Si Te Te Cu Cu Te Te Hg Si Te Te Cu Cu Te Te Hg Si Te Te Cu Ru Ru B B B B B B Ru Ru Ru Ru B B B B B B Ru Ru Ru Ru B B B B B B Ru Ru Ru Ru B B B B B B Ru Ru Ru Ru B B B B B B Ru Ru Ru Ru B B B B B B Ru Ru Ru Ru B B B B B B Ru Ru Ru Ru B B B B B B Ru Ru Ru Ru B B B B B B Ru Ru Ru Ru B B B B B B Ru Ru Ru Ru B B B B B B Ru Ru Ru Ru B B B B B B Ru Ru Ru Ru B B B B B B Ru Ru Ru Ru B B B B B B Ru Ru Ru Ru B B B B B B Ru Ru", "substrate_atoms": 96, "positions_from_the_learned_potential_A": [[-3.06, 6.17, 6.66], [-4.93, 10.75, 6.69], [-1.15, 7.65, 6.69], [-3.07, 9.17, 8.18], [-6.12, 6.12, 8.35], [-7.56, 4.71, 9.9], [-4.7, 7.53, 9.91], [-0.0, 9.18, 11.25], [-9.18, 6.12, 11.25], [-1.66, 7.78, 12.6], [-4.46, 10.58, 12.6], [-6.12, 6.12, 14.2], [-3.06, 9.18, 14.2], [-4.46, 7.78, 15.8], [-7.78, 4.46, 15.8], [-3.06, 6.12, 17.15], [-6.12, 9.18, 17.15], [-4.72, 10.84, 18.5], [-1.4, 7.52, 18.5], [-3.06, 9.18, 20.1], [-6.12, 6.12, 20.1], [-7.52, 4.72, 21.7], [-4.72, 7.52, 21.7], [-0.0, 9.18, 23.05], [-9.18, 6.12, 23.05], [-1.88, 7.99, 24.38], [-4.46, 10.55, 24.49], [-6.29, 7.79, 26.78], [-3.0, 9.54, 26.46], [-3.17, 6.69, 27.39], [-7.04, 4.8, 26.45], [-7.05, 8.9, 29.14], [-9.18, 6.17, 6.66], [1.2, 4.62, 6.69], [-7.27, 7.65, 6.69], [-9.19, 9.17, 8.18], [-6.12, 12.24, 8.35], [4.69, 4.71, 9.9], [-10.82, 7.53, 9.91], [-6.12, 9.18, 11.25], [3.06, 6.12, 11.25], [-7.78, 7.78, 12.6], [1.66, 4.46, 12.6], [0.0, 0.0, 14.2], [3.06, 3.06, 14.2], [1.66, 1.66, 15.8], [-7.78, 10.58, 15.8], [-9.18, 6.12, 17.15], [0.0, 3.06, 17.15], [1.4, 4.72, 18.5], [-7.52, 7.52, 18.5], [3.06, 3.06, 20.1], [0.0, 0.0, 20.1], [4.72, 4.72, 21.7], [-10.84, 7.52, 21.7], [-6.12, 9.18, 23.05], [3.06, 6.12, 23.05], [-7.86, 7.9, 24.41], [1.57, 4.5, 24.37], [-6.2, 12.06, 26.14], [2.86, 3.06, 26.0], [-10.36, 7.42, 27.55], [4.11, 4.53, 27.6], [-0.13, 2.24, 28.8], [3.06, 6.17, 6.66], [-4.93, 4.62, 6.69], [-1.15, 1.53, 6.69], [-3.07, 3.05, 8.18], [-0.0, 6.12, 8.35], [-1.43, 4.71, 9.9], [1.43, 7.53, 9.91], [-0.0, 3.06, 11.25], [-3.06, 6.12, 11.25], [-1.66, 1.66, 12.6], [-4.46, 4.46, 12.6], [0.0, 6.12, 14.2], [-3.06, 3.06, 14.2], [1.66, 7.78, 15.8], [-1.66, 4.46, 15.8], [3.06, 6.12, 17.15], [-0.0, 9.18, 17.15], [-4.72, 4.72, 18.5], [-1.4, 1.4, 18.5], [-3.06, 3.06, 20.1], [0.0, 6.12, 20.1], [-1.4, 4.72, 21.7], [1.4, 7.52, 21.7], [-0.0, 3.06, 23.05], [-3.06, 6.12, 23.05], [-1.54, 1.52, 24.35], [-4.39, 4.45, 24.39], [-0.18, 6.27, 25.66], [-3.06, 2.89, 25.78], [1.78, 7.56, 27.41], [-1.43, 3.96, 27.41], [-0.64, 8.62, 27.57], [0.99, 2.93, 41.34], [1.01, 6.98, 40.73], [-11.26, 7.02, 40.85], [-0.46, 8.46, 40.39], [-0.93, 2.81, 40.47], [-8.57, 4.33, 39.78], [-4.97, 2.76, 39.86], [-10.48, 6.24, 39.6], [-6.46, 4.25, 39.41], [0.23, 1.65, 38.93], [-8.38, 6.18, 38.85], [2.37, 7.66, 38.41], [-9.88, 7.67, 38.49], [-5.27, 3.06, 38.02], [0.4, 3.52, 37.87], [-7.2, 4.99, 37.45], [0.49, 7.5, 37.34], [-9.14, 6.93, 36.96], [-1.01, 9.0, 36.9], [1.6, 2.31, 36.51], [-9.07, 4.82, 36.36], [-0.35, 4.26, 35.96], [-10.58, 6.33, 35.95], [0.18, 7.8, 35.54], [-0.28, 2.15, 35.41], [-1.75, 9.75, 35.0], [1.86, 8.17, 34.86], [-9.82, 5.56, 34.45], [-5.76, 3.55, 34.43], [0.92, 0.95, 34.06], [-7.72, 5.5, 33.89], [-1.02, 2.89, 33.5], [-9.22, 7.0, 33.46], [-4.56, 2.36, 33.06], [1.08, 2.83, 32.98], [-6.51, 4.3, 32.51], [1.19, 6.8, 32.4], [-8.49, 6.26, 31.91], [-0.32, 8.31, 31.98], [-9.97, 7.76, 31.59], [-2.26, 10.24, 31.44], [0.35, 3.58, 31.03], [-9.92, 5.68, 30.78], [0.89, 7.1, 30.57], [0.49, 1.41, 30.57], [-1.11, 9.07, 29.97], [-1.51, 3.4, 29.93], [-9.14, 4.93, 29.51], [-5.04, 2.83, 29.56], [-7.09, 4.86, 29.03], [-1.05, 0.89, 41.34], [-1.03, 4.94, 40.73], [-7.18, 11.1, 40.85], [-2.5, 6.42, 40.39], [3.15, 6.89, 40.47], [-4.49, 8.41, 39.78], [-0.89, 6.84, 39.86], [-6.4, 10.32, 39.6], [-2.38, 8.33, 39.41], [4.31, 5.73, 38.93], [-4.3, 10.26, 38.85], [0.33, 5.62, 38.41], [-5.8, 11.75, 38.49], [-1.19, 7.14, 38.02], [-1.64, 1.48, 37.87], [-3.12, 9.07, 37.45], [-1.55, 5.46, 37.34], [-5.06, 11.01, 36.96], [-3.06, 6.96, 36.9], [-0.44, 0.27, 36.51], [-4.99, 8.91, 36.36], [-2.39, 2.22, 35.96], [-6.5, 10.41, 35.95], [-1.86, 5.76, 35.54], [3.8, 6.23, 35.41], [-3.79, 7.71, 35.0], [-0.18, 6.13, 34.86], [-5.73, 9.65, 34.45], [-1.69, 7.64, 34.44], [5.0, 5.03, 34.05], [-3.63, 9.59, 33.89], [3.06, 6.98, 33.5], [-5.14, 11.09, 33.45], [-0.48, 6.44, 33.07], [-0.95, 0.79, 32.96], [-2.42, 8.39, 32.53], [-0.85, 4.76, 32.39], [-4.39, 10.36, 31.91], [-2.36, 6.27, 31.99], [-5.88, 11.84, 31.56], [-4.29, 8.22, 31.46], [-1.67, 1.51, 30.97], [-5.83, 9.75, 30.82], [-1.17, 5.06, 30.56], [4.49, 5.54, 30.67], [-3.13, 7.05, 30.07], [2.55, 7.48, 30.03], [-4.97, 9.06, 29.54], [-1.0, 6.93, 29.56], [-2.99, 8.93, 28.89], [3.03, 4.97, 41.34], [-3.07, 2.9, 40.73], [-9.22, 9.06, 40.85], [-4.54, 4.38, 40.39], [1.11, 4.85, 40.47], [-6.53, 6.37, 39.78], [-2.93, 4.8, 39.86], [-8.44, 8.28, 39.6], [-4.42, 6.29, 39.41], [2.27, 3.69, 38.93], [-6.34, 8.22, 38.85], [-1.71, 3.58, 38.41], [-7.84, 9.71, 38.49], [-3.23, 5.1, 38.02], [2.44, 5.56, 37.87], [-5.16, 7.03, 37.45], [-3.59, 3.42, 37.34], [-7.1, 8.97, 36.96], [-5.1, 4.92, 36.9], [3.64, 4.35, 36.51], [-7.03, 6.87, 36.36], [1.69, 6.3, 35.96], [-8.54, 8.37, 35.95], [-3.9, 3.72, 35.54], [1.76, 4.19, 35.41], [-5.83, 5.67, 35.0], [-2.22, 4.09, 34.86], [-7.77, 7.6, 34.45], [-3.73, 5.59, 34.43], [2.96, 2.99, 34.06], [-5.67, 7.54, 33.89], [1.01, 4.94, 33.52], [-7.17, 9.05, 33.46], [-2.53, 4.39, 33.06], [3.12, 4.88, 32.98], [-4.47, 6.33, 32.52], [-2.88, 2.72, 32.36], [-6.42, 8.29, 31.94], [-4.38, 4.23, 31.95], [-7.92, 9.8, 31.57], [-6.35, 6.17, 31.45], [2.38, 5.61, 31.03], [-7.88, 7.71, 30.83], [-3.16, 3.02, 30.51], [2.44, 3.5, 30.7], [-5.16, 5.02, 29.98], [0.48, 5.46, 30.05], [-7.22, 6.83, 29.55], [-2.99, 4.93, 29.44], [-5.09, 6.98, 29.05]], "relaxed_positions_A": [[-3.06, 6.17, 6.66], [-4.93, 10.75, 6.69], [-1.15, 7.65, 6.69], [-3.07, 9.17, 8.18], [-6.12, 6.12, 8.35], [-7.56, 4.71, 9.9], [-4.7, 7.53, 9.91], [0.0, 9.18, 11.25], [-9.18, 6.12, 11.25], [-1.66, 7.78, 12.6], [-4.46, 10.58, 12.6], [-6.12, 6.12, 14.2], [-3.06, 9.18, 14.2], [-4.46, 7.78, 15.8], [-7.78, 4.46, 15.8], [-3.06, 6.12, 17.15], [-6.12, 9.18, 17.15], [-4.72, 10.84, 18.5], [-1.4, 7.52, 18.5], [-3.06, 9.18, 20.1], [-6.12, 6.12, 20.1], [-7.52, 4.72, 21.7], [-4.72, 7.52, 21.7], [0.0, 9.18, 23.05], [-9.18, 6.12, 23.05], [-1.96, 8.06, 24.35], [-4.46, 10.55, 24.47], [-6.16, 7.84, 26.77], [-3.03, 9.66, 26.56], [-2.94, 6.72, 27.5], [-7.05, 4.88, 26.47], [-6.98, 8.93, 29.16], [-9.18, 6.17, 6.66], [1.2, 4.62, 6.69], [-7.27, 7.65, 6.69], [-9.19, 9.17, 8.18], [-6.12, 12.24, 8.35], [4.69, 4.71, 9.9], [-10.82, 7.53, 9.91], [-6.12, 9.18, 11.25], [3.06, 6.12, 11.25], [-7.78, 7.78, 12.6], [1.66, 4.46, 12.6], [0.0, 0.0, 14.2], [3.06, 3.06, 14.2], [1.66, 1.66, 15.8], [-7.78, 10.58, 15.8], [-9.18, 6.12, 17.15], [0.0, 3.06, 17.15], [1.4, 4.72, 18.5], [-7.52, 7.52, 18.5], [3.06, 3.06, 20.1], [0.0, 0.0, 20.1], [4.72, 4.72, 21.7], [-10.84, 7.52, 21.7], [-6.12, 9.18, 23.05], [3.06, 6.12, 23.05], [-7.84, 7.87, 24.42], [1.59, 4.48, 24.34], [-6.24, 12.03, 26.05], [2.85, 3.02, 26.0], [-10.43, 7.38, 27.54], [4.12, 4.5, 27.6], [-0.14, 2.27, 28.82], [3.06, 6.17, 6.66], [-4.93, 4.62, 6.69], [-1.15, 1.53, 6.69], [-3.07, 3.05, 8.18], [-0.0, 6.12, 8.35], [-1.43, 4.71, 9.9], [1.43, 7.53, 9.91], [0.0, 3.06, 11.25], [-3.06, 6.12, 11.25], [-1.66, 1.66, 12.6], [-4.46, 4.46, 12.6], [0.0, 6.12, 14.2], [-3.06, 3.06, 14.2], [1.66, 7.78, 15.8], [-1.66, 4.46, 15.8], [3.06, 6.12, 17.15], [0.0, 9.18, 17.15], [-4.72, 4.72, 18.5], [-1.4, 1.4, 18.5], [-3.06, 3.06, 20.1], [0.0, 6.12, 20.1], [-1.4, 4.72, 21.7], [1.4, 7.52, 21.7], [0.0, 3.06, 23.05], [-3.06, 6.12, 23.05], [-1.56, 1.52, 24.34], [-4.37, 4.43, 24.4], [-0.06, 6.44, 25.38], [-3.09, 2.84, 25.81], [1.72, 7.48, 27.43], [-1.44, 3.94, 27.43], [-0.58, 8.7, 27.63], [1.02, 2.96, 41.37], [1.04, 7.01, 40.75], [-11.23, 7.05, 40.88], [-0.43, 8.49, 40.42], [-0.9, 2.84, 40.49], [-8.54, 4.36, 39.81], [-4.94, 2.79, 39.88], [-10.45, 6.27, 39.63], [-6.43, 4.28, 39.43], [0.26, 1.68, 38.96], [-8.35, 6.21, 38.87], [2.4, 7.69, 38.44], [-9.85, 7.7, 38.52], [-5.24, 3.09, 38.05], [0.43, 3.55, 37.9], [-7.16, 5.02, 37.48], [0.52, 7.53, 37.36], [-9.11, 6.96, 36.98], [-0.98, 9.03, 36.93], [1.63, 2.34, 36.54], [-9.04, 4.85, 36.39], [-0.32, 4.29, 35.99], [-10.55, 6.36, 35.98], [0.21, 7.83, 35.57], [-0.25, 2.18, 35.44], [-1.72, 9.78, 35.03], [1.89, 8.2, 34.89], [-9.79, 5.6, 34.48], [-5.73, 3.59, 34.46], [0.95, 0.98, 34.09], [-7.69, 5.53, 33.91], [-0.99, 2.92, 33.53], [-9.19, 7.03, 33.49], [-4.53, 2.4, 33.09], [1.11, 2.86, 33.02], [-6.48, 4.33, 32.54], [1.21, 6.84, 32.43], [-8.47, 6.29, 31.95], [-0.3, 8.35, 32.03], [-9.95, 7.8, 31.63], [-2.26, 10.28, 31.48], [0.37, 3.61, 31.06], [-9.89, 5.71, 30.84], [0.9, 7.14, 30.62], [0.51, 1.45, 30.55], [-1.07, 9.13, 30.05], [-1.48, 3.42, 29.94], [-9.13, 4.95, 29.54], [-5.03, 2.89, 29.62], [-7.07, 4.9, 29.04], [-1.02, 0.92, 41.37], [-1.0, 4.97, 40.75], [-7.15, 11.13, 40.88], [-2.47, 6.45, 40.42], [3.18, 6.92, 40.49], [-4.46, 8.44, 39.81], [-0.86, 6.87, 39.88], [-6.37, 10.35, 39.63], [-2.35, 8.36, 39.43], [4.34, 5.76, 38.96], [-4.27, 10.29, 38.87], [0.36, 5.65, 38.44], [-5.77, 11.78, 38.52], [-1.16, 7.17, 38.05], [-1.61, 1.51, 37.9], [-3.08, 9.1, 37.48], [-1.52, 5.49, 37.36], [-5.03, 11.04, 36.98], [-3.02, 6.99, 36.93], [-0.41, 0.3, 36.54], [-4.96, 8.94, 36.39], [-2.36, 2.25, 35.99], [-6.47, 10.44, 35.98], [-1.83, 5.79, 35.57], [3.83, 6.26, 35.44], [-3.76, 7.74, 35.03], [-0.15, 6.16, 34.89], [-5.71, 9.68, 34.48], [-1.66, 7.67, 34.47], [5.03, 5.06, 34.08], [-3.61, 9.62, 33.92], [3.09, 7.01, 33.52], [-5.11, 11.13, 33.48], [-0.46, 6.47, 33.1], [-0.93, 0.82, 32.99], [-2.4, 8.42, 32.57], [-0.83, 4.8, 32.42], [-4.37, 10.4, 31.95], [-2.34, 6.31, 32.03], [-5.87, 11.88, 31.59], [-4.28, 8.27, 31.5], [-1.65, 1.55, 31.0], [-5.81, 9.79, 30.88], [-1.16, 5.09, 30.61], [4.49, 5.58, 30.67], [-3.12, 7.08, 30.12], [2.55, 7.53, 30.04], [-4.94, 9.09, 29.58], [-1.01, 6.99, 29.61], [-2.95, 8.99, 28.94], [3.06, 5.0, 41.37], [-3.04, 2.93, 40.75], [-9.19, 9.09, 40.88], [-4.51, 4.41, 40.42], [1.14, 4.88, 40.49], [-6.5, 6.4, 39.81], [-2.9, 4.83, 39.88], [-8.41, 8.31, 39.63], [-4.39, 6.32, 39.43], [2.3, 3.72, 38.96], [-6.31, 8.25, 38.87], [-1.68, 3.61, 38.44], [-7.81, 9.74, 38.52], [-3.2, 5.13, 38.05], [2.47, 5.59, 37.9], [-5.12, 7.06, 37.48], [-3.56, 3.45, 37.36], [-7.07, 9.0, 36.98], [-5.06, 4.95, 36.93], [3.67, 4.38, 36.54], [-7.0, 6.9, 36.39], [1.72, 6.33, 35.99], [-8.51, 8.4, 35.98], [-3.87, 3.75, 35.57], [1.79, 4.22, 35.44], [-5.8, 5.7, 35.03], [-2.19, 4.12, 34.89], [-7.75, 7.63, 34.48], [-3.7, 5.62, 34.46], [2.99, 3.02, 34.09], [-5.65, 7.58, 33.92], [1.04, 4.96, 33.54], [-7.15, 9.08, 33.49], [-2.5, 4.42, 33.09], [3.15, 4.9, 33.01], [-4.44, 6.36, 32.55], [-2.85, 2.75, 32.39], [-6.41, 8.35, 31.97], [-4.36, 4.27, 31.99], [-7.91, 9.84, 31.6], [-6.33, 6.22, 31.48], [2.4, 5.65, 31.07], [-7.87, 7.74, 30.88], [-3.14, 3.06, 30.56], [2.45, 3.54, 30.7], [-5.14, 5.03, 30.05], [0.49, 5.51, 30.06], [-7.15, 6.88, 29.59], [-2.97, 4.94, 29.51], [-5.02, 6.99, 29.08]], "largest_force_eV_per_A": 0.059}, "notes_on_the_results": {"known_limit": "Against measurements of liquid metals on crystals with a gap, this method's works of separation did worse than predicting no change. They are those of ideal, clean faces, and can be many times the measured ones, above all on diamond, SiC and nitrides. Our DFT code often warns that a k-mesh, which is shifted off Γ, lacks the crystal's symmetry. For 107 bulk crystals with that warning, the HSE06 gaps were within 0.1 eV of VASP's. Its effect on the slabs is untested. ", "warnings": ["Cu₂HgSiTe₄'s bare levels, and so the dipole, are those of its partly filled plane, and may be far from a real surface's. So may the line-up, where the crystals hardly bond.", "The joined cell has rearranged, moving an atom of Hg in Cu₂HgSiTe₄ by 1.9 Å, and another search could end elsewhere.", "The crystals have begun to react or mix, and the values include that. These atoms have lost at least half of their shortest bonds to their own crystal, and are bonded to the other: 1 Cu of Cu₂HgSiTe₄ (from Te to B).", "Alone, the slab of Cu₂HgSiTe₄ has rearranged, moving an atom of Cu by 2.4 Å. Its bare levels are that slab's, and the work is measured against it."]}, "run_times": ["structure search with the learned potential PET-MAD and D3 (246 atoms): 665 s on 16 vCPUs (AMD EPYC).", "r²SCAN+rVV10 potentials and edges of a bulk crystal in our DFT code (8 atoms): 10 s on 16 vCPUs (AMD EPYC).", "HSE06 band edges of a bulk crystal in our DFT code (8 atoms): 24 s on 16 vCPUs (AMD EPYC).", "r²SCAN+rVV10 relaxation of a slab in our DFT code, 5 runs (96 to 246 atoms): 241 to 4,329 s each on 16 vCPUs (Intel Xeon).", "r²SCAN+rVV10 single point of a slab in our DFT code, 2 runs (246 atoms): 925 to 1,203 s each on 60 vCPUs (Intel Xeon).", "r²SCAN+rVV10 single point of a slab in our DFT code, 3 runs (96 to 150 atoms): 325 to 405 s each on 16 vCPUs (Intel Xeon)."]}